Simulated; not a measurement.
{"formula": "Ti2Pd3Ag", "space_group": "P4mm", "property": "plasma frequency and Fermi velocity", "method": {"name": "r²SCAN", "program": "The DFT code and BoltzTraP2 26.3.1", "known_error": "In our tests on 28 metals, its plasma frequencies missed the measured ones by 13% in the median and were mostly too high, most of all in the magnets Fe and FeSn, at 1.7 and 2.6 times the measured."}, "notes": ["BoltzTraP2 interpolated the bands from 216 irreducible k-points. The sums over the Fermi surface are at 300 K, without spin–orbit coupling. The plasma frequency is Drude's, unscreened. All electrons are taken to have one mean free path λ, which isn't calculated. Correlations that make electrons heavier are left out."], "structure": {"cell": {"a": 3.298, "c": 8.615}, "sites": [["Ti", "1a", 0, 0, 0], ["Ti", "1b", 0.5, 0.5, 0.5228], ["Pd", "1a", 0, 0, 0.3609], ["Pd", "1a", 0, 0, 0.6777], ["Pd", "1b", 0.5, 0.5, 0.8608], ["Ag", "1b", 0.5, 0.5, 0.183]], "relaxed_in": "r²SCAN", "starting_structure": "a guess, made by putting other elements into a known structure and scaling its cell"}, "values": {"plasma_frequency_eV": 3.84, "rms_fermi_velocity_1e5_m_per_s": 5.02, "resistivity_times_mean_free_path_1e-16_ohm_m2": 17.4, "lowest_plasma_frequency_eV": 2.95, "highest_plasma_frequency_eV": 4.22, "resistivity_times_mean_free_path_along_best_axis_1e-16_ohm_m2": 14.4, "resistivity_times_mean_free_path_along_worst_axis_1e-16_ohm_m2": 30.2}, "ground_state": {"method": "r²SCAN", "program": "dft", "energy_above_hull_meV_per_atom": 1, "magnetic_order": "none"}, "notes_on_the_results": {"notes": ["The plasma frequency is 4.22 eV in the ab plane and 2.95 along c, with a root mean square of 3.84. On their own k-mesh, these sums have 0.35 states per eV and atom at the Fermi level.", "The resistivity times λ is 14.4 × 10⁻¹⁶ Ω m² in the ab plane and 30.2 along c, with a harmonic mean of 17.4."]}, "run_times": {"this_property": ["r²SCAN single point with band energies, 3 runs (6 atoms, 432 k-points): from 17 s (bands at 90 k-points) to 35 s (bands at 320 k-points) on 4 vCPUs (AMD EPYC), summing to 76 s.", "BoltzTraP2, band interpolation and Boltzmann transport, 2 runs (6 atoms, 3 bands): 3 s (216 irreducible k-points) and 4 s (90 irreducible k-points) on 4 vCPUs (AMD EPYC).", "Together these used 5.5 vCPU-minutes."]}}